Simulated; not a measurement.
{"material": "C2/m Ni₃Sn₄(100) on Fdd2 Au₂O₃(010)", "family": "metals on semiconductors and insulators", "design": {"substrate": "Au2O3", "film": "Ni3Sn4", "fit": 1}, "method": "One abrupt interface between two stoichiometric slabs in vacuum, at 0 K, with the film strained to the substrate. Indices are on the axes of each space group's standard setting. Each crystal was relaxed beforehand in r²SCAN+rVV10 in VASP. The learned potential PET-MAD ranked its faces and endings, and with D3 chose the arrangement, and but for magnetic metals and some other magnets set the film's thinning and inner displacements and each slab's far face, which DFT holds as they are. r²SCAN+rVV10 in our DFT code (PAW, 480 eV, dipole correction) relaxed up to 6 Å on each side of the interface, and the same atoms of each slab alone, for up to three pairs of endings. The values are those of the pair with the highest work of separation less the cost of its two cuts, which is the potential's less what the bare slabs gain in DFT. Band edges are those of the unstrained bulk crystals in HSE06, plus any spin–orbit shift from r²SCAN in VASP, lined up by the atoms' potentials in each slab's middle, and followed to the interface along any field there.", "check_against_measurements": {"summary": "The barriers were compared with published measurements on 249 pairs, whatever face was measured and with a pair's two barriers related by its measured gap, and were 0.45 eV off for electrons and 0.53 for holes (root mean square), with the largest misses on wide gaps. Their differences between two substrates under one metal beat predicting none, though for electrons only narrowly without the gaps of over 5 eV, but those between two metals on one substrate didn't: they were 0.44 eV off against 0.38, though 70% of those measured at 0.2 eV or more had the right sign. The works were compared with those of 62 pairs, mostly from liquid drops on ceramics or glass and then raised by 28% (the median by which the solid metals' calculated surface energies exceed their liquids' measured surface tensions), and were 0.76 J/m² too high on average, most of all on nitrides, SiC and diamond, and their differences were worse than predicting none (1.04 against 0.54 J/m²). The dipole is unchecked. Where two metals' barriers were calculated to differ by 0.65 eV or more, the measured difference was typically a third of that, so a ranking of metals is the calculation's, and may not hold in real contacts. The 25 electron barriers that were calculated at 0.6 eV or less, with 1.5 eV or more for holes, were 0.5 eV too low on average. About a fifth of the library was added after this comparison: most of its magnets, ordered alloys and semimetals, every crystal of over 24 atoms, and those with Pr, Nd or a noble gas. Eleven electron barriers with those metals, seven of them Cr's, were then 0.77 eV off, or 0.43 without Cr on BN, which was 2.2 eV too low. Three more were stopped unfinished.", "properties": {"electron barrier": {"bar": "missed, with an error in a change of substrate of 0.63 eV, against a bar of 0.40 and 1.31 for predicting no change", "least_change_taken_as_resolved": "0.65 eV"}, "hole barrier": {"bar": "missed, with an error in a change of substrate of 0.80 eV, against a bar of 0.40 and 1.71 for predicting no change", "least_change_taken_as_resolved": "0.8 eV"}}, "failed": {"a barrier's change between two metals on one substrate": "an error of 0.44 eV, against a bar of 0.40 and 0.38 for predicting no change", "work of separation": "an error in a change of 1.04 J/m², against a bar of 0.45 and 0.54 for predicting no change"}}, "known_limit": "Against measurements of liquid metals on crystals with a gap, this method's works of separation did worse than predicting no change. They are those of ideal, clean faces, and can be many times the measured ones, above all on diamond, SiC and nitrides. Our DFT code often warns that a k-mesh, which is shifted off Γ, lacks the crystal's symmetry. For 107 bulk crystals with that warning, the HSE06 gaps were within 0.1 eV of VASP's. Its effect on the slabs is untested.", "warnings": ["Nothing tests how far the two crystals would react in time, or whether this interface could be grown. Other faces, endings or oxygen contents can give very different values."], "caution": "Some of these results are doubtful; see the notes after them.", "substrate": {"formula": "Au2O3", "space_group": "Fdd2", "lattice_lengths_A": [10.542, 12.862, 3.847], "face": "(010)", "cells_in_the_ending": 1, "outer_planes_before_relaxing": "O, Au at 0.5 Å, O at 1.1 Å, Au at 1.6 Å", "on_the_relaxed_bare_face": "each element's outermost atom lies at a depth of 0.0 Å for O and 0.5 Å for Au", "hse06_gap_eV": 2.5, "r2scan_rvv10_gap_without_spin_orbit_coupling_eV": 1.28, "spin_orbit_coupling_included": true, "bare_ionisation_energy_eV": 7.57, "bare_electron_affinity_eV": 5.06}, "film": {"formula": "Ni3Sn4", "space_group": "C2/m", "lattice_lengths_A": [12.135, 4.041, 5.201], "face": "(100)", "cells_in_the_ending": 1, "outer_planes_before_relaxing": "Ni, Sn at 0.8 Å, Sn at 2.0 Å, Ni at 2.5 Å", "on_the_relaxed_bare_face": "each element's outermost atom lies at a depth of 0.0 Å for Ni and 0.6 Å for Sn", "note": "The lattice lengths are the unstrained crystal's, and the bare levels the strained film's.", "bare_work_function_eV": 4.24}, "fit": "2 cells of Ni₃Sn₄(100) on 2 of Au₂O₃(010), with [010] along [001], in 40.6 Å² and 98 atoms; the film is strained by +1.4% and −4.8% in the plane and +1.8% along its normal", "values": {"electron_barrier_eV": 1.04, "hole_barrier_eV": 1.46, "work_of_separation_J_per_m2": 3.48, "shortest_distance_across_A": 1.86, "interface_dipole_eV": -1.86}, "standard_errors": {}, "definitions": {"electron_barrier_eV": "The substrate's conduction edge less the Fermi level.", "hole_barrier_eV": "The Fermi level less the substrate's valence edge.", "work_of_separation_J_per_m2": "The energy to part the interface into two relaxed slabs, with the film still strained.", "shortest_distance_across_A": "The shortest distance between an atom of the substrate and one of the film.", "interface_dipole_eV": "How far joining raises the film's levels against the substrate's, from where a common vacuum level puts them."}, "search": ["the learned potential PET-MAD, with D3's dispersion, relaxed 48 placings of 3 pairs of endings, and has a work of separation of 3.64 J/m² for this one", "Au₂O₃ ends, before relaxing and in one cell of its face, in O, Au at 0.5 Å, O at 1.1 Å, Au at 1.6 Å", "Ni₃Sn₄ ends, before relaxing and in one cell of its face, in Ni, Sn at 0.8 Å, Sn at 2.0 Å, Ni at 2.5 Å"], "other_endings": ["in the same DFT with Ni₃Sn₄ ending in Sn, Ni at 0.8 Å, Sn at 1.7 Å, Sn at 2.9 Å, which ranks 0.18 J/m² behind: electron barrier 1.04 eV, hole barrier 1.46 eV, dipole −1.61 eV and work of separation 3.18 J/m², with a bare work function of 4.50 eV for Ni₃Sn₄ and Sn–O nearest across (its joined cell's furthest atom, of Sn, moved 0.51 Å; less sure, for a field in a slab and states deep in a bare slab's gap)", "in the same DFT with Ni₃Sn₄ ending in Sn, Ni at 0.5 Å, Ni at 1.3 Å, Sn at 1.8 Å, which ranks 0.39 J/m² behind: electron barrier 0.98 eV, hole barrier 1.52 eV, dipole −1.48 eV and work of separation 2.98 J/m², with a bare work function of 4.56 eV for Ni₃Sn₄ and Ni–O nearest across (its joined cell's furthest atom, of Sn, moved 0.69 Å; less sure, for a field in a slab and states deep in a bare slab's gap)"], "bonding": "shortest distance across 1.86 Å (Ni–O, the film's atom first); contacts within 1.17 times their covalent radii and 0.7 Å of both atoms' shortest: Ni–O 9.9 per nm² at 1.86–2.09 Å, Sn–Au 4.9 per nm² at 2.57–2.68 Å", "structure": {"cell_A": [[3.847, 0.0, 0.0], [0.0, 10.542, 0.0], [0.0, 0.0, 48.0]], "symbols": "O Au O Au O O Au O Au O O Au O Au O O Au O Au O O Au O Au O O Au O Au O O Au O Au O O Au O Au O O Au O Au O O Au O Au O O Au O Au O O Au O Au O O Au O Au O O Au O Au O Sn Sn Ni Ni Sn Sn Ni Sn Sn Ni Ni Sn Sn Ni Sn Sn Ni Ni Sn Sn Ni Sn Sn Ni Ni Sn Sn Ni", "substrate_atoms": 70, "positions_from_the_learned_potential_A": [[3.02, 2.66, 7.34], [0.56, 1.39, 7.85], [1.92, 10.54, 8.12], [2.69, 3.85, 8.86], [1.33, 2.45, 9.48], [2.38, 5.09, 10.49], [1.88, 1.24, 10.98], [3.13, 2.63, 11.56], [1.9, 4.04, 12.14], [2.41, 0.19, 12.61], [1.44, 2.83, 13.71], [2.86, 1.4, 14.18], [0.26, 0.0, 14.77], [0.94, 3.87, 15.36], [3.37, 2.44, 15.83], [0.48, 5.08, 16.93], [3.83, 1.23, 17.4], [1.22, 2.64, 17.99], [3.83, 4.04, 18.57], [0.48, 0.19, 19.04], [3.37, 2.83, 20.14], [0.94, 1.4, 20.61], [2.18, 0.0, 21.2], [2.86, 3.87, 21.79], [1.44, 2.44, 22.26], [2.41, 5.08, 23.36], [1.9, 1.23, 23.82], [3.13, 2.64, 24.39], [1.87, 4.03, 24.97], [2.38, 0.17, 25.48], [1.33, 2.81, 26.44], [2.7, 1.45, 27.02], [3.83, 0.15, 28.09], [0.81, 3.84, 28.3], [3.12, 2.57, 28.65], [1.09, 7.93, 7.34], [2.49, 6.66, 7.85], [3.84, 5.27, 8.12], [0.76, 9.12, 8.86], [3.25, 7.72, 9.48], [0.46, 10.36, 10.49], [3.8, 6.51, 10.98], [1.21, 7.9, 11.56], [3.82, 9.31, 12.14], [0.48, 5.46, 12.61], [3.37, 8.1, 13.71], [0.94, 6.67, 14.18], [2.18, 5.27, 14.77], [2.86, 9.14, 15.36], [1.44, 7.71, 15.83], [2.41, 10.35, 16.93], [1.9, 6.51, 17.4], [3.15, 7.91, 17.99], [1.9, 9.31, 18.57], [2.41, 5.46, 19.04], [1.44, 8.1, 20.14], [2.86, 6.67, 20.61], [0.26, 5.27, 21.2], [0.94, 9.14, 21.79], [3.37, 7.71, 22.26], [0.48, 10.35, 23.36], [3.82, 6.52, 23.84], [1.23, 7.91, 24.43], [3.84, 9.3, 25.03], [0.48, 5.48, 25.5], [3.44, 8.12, 26.62], [0.94, 6.66, 27.1], [2.19, 5.29, 27.94], [2.6, 9.12, 28.42], [1.42, 7.56, 28.85], [1.16, 0.33, 40.66], [3.08, 7.87, 39.73], [3.08, 10.42, 38.88], [1.16, 6.71, 38.19], [1.16, 9.26, 37.68], [3.08, 6.39, 36.5], [1.16, 7.81, 35.61], [3.1, 9.24, 34.73], [1.1, 6.33, 33.61], [1.22, 8.88, 32.94], [3.19, 10.44, 32.31], [3.13, 7.75, 31.62], [1.38, 10.19, 30.58], [3.41, 1.1, 29.76], [1.16, 5.6, 40.66], [3.08, 2.6, 39.73], [3.08, 5.15, 38.88], [1.16, 1.44, 38.19], [1.16, 3.99, 37.68], [3.08, 1.12, 36.5], [1.16, 2.54, 35.61], [3.06, 3.98, 34.76], [1.21, 1.05, 33.62], [1.1, 3.64, 32.99], [2.95, 5.17, 32.3], [3.04, 2.51, 31.71], [0.92, 4.97, 30.62], [2.75, 6.34, 29.6]], "relaxed_positions_A": [[3.02, 2.66, 7.34], [0.56, 1.39, 7.85], [1.92, 10.54, 8.12], [2.69, 3.85, 8.86], [1.33, 2.45, 9.48], [2.38, 5.09, 10.49], [1.88, 1.24, 10.98], [3.13, 2.63, 11.56], [1.9, 4.04, 12.14], [2.41, 0.19, 12.61], [1.44, 2.83, 13.71], [2.86, 1.4, 14.18], [0.26, 0.0, 14.77], [0.94, 3.87, 15.36], [3.37, 2.44, 15.83], [0.48, 5.08, 16.93], [3.83, 1.23, 17.4], [1.22, 2.64, 17.99], [3.83, 4.04, 18.57], [0.48, 0.19, 19.04], [3.37, 2.83, 20.14], [0.94, 1.4, 20.61], [2.18, 0.0, 21.2], [2.86, 3.87, 21.79], [1.44, 2.44, 22.26], [2.41, 5.08, 23.36], [1.9, 1.22, 23.81], [3.12, 2.63, 24.38], [1.88, 4.02, 24.96], [2.39, 0.17, 25.48], [1.33, 2.79, 26.41], [2.7, 1.43, 27.02], [3.81, 0.11, 28.07], [0.82, 3.82, 28.29], [3.1, 2.57, 28.63], [1.09, 7.93, 7.34], [2.49, 6.66, 7.85], [3.84, 5.27, 8.12], [0.76, 9.12, 8.86], [3.25, 7.72, 9.48], [0.46, 10.36, 10.49], [3.8, 6.51, 10.98], [1.21, 7.9, 11.56], [3.82, 9.31, 12.14], [0.48, 5.46, 12.61], [3.37, 8.1, 13.71], [0.94, 6.67, 14.18], [2.18, 5.27, 14.77], [2.86, 9.14, 15.36], [1.44, 7.71, 15.83], [2.41, 10.35, 16.93], [1.9, 6.51, 17.4], [3.15, 7.91, 17.99], [1.9, 9.31, 18.57], [2.41, 5.46, 19.04], [1.44, 8.1, 20.14], [2.86, 6.67, 20.61], [0.26, 5.27, 21.2], [0.94, 9.14, 21.79], [3.37, 7.71, 22.26], [0.48, 10.35, 23.36], [3.82, 6.51, 23.83], [1.22, 7.9, 24.43], [3.83, 9.29, 25.02], [0.5, 5.46, 25.48], [3.42, 8.11, 26.6], [0.92, 6.65, 27.08], [2.18, 5.28, 27.9], [2.54, 9.11, 28.4], [1.35, 7.55, 28.82], [1.15, 0.38, 40.65], [3.07, 7.93, 39.72], [3.07, 10.48, 38.86], [1.15, 6.76, 38.18], [1.15, 9.32, 37.66], [3.07, 6.45, 36.49], [1.15, 7.87, 35.6], [3.11, 9.31, 34.7], [1.1, 6.37, 33.59], [1.22, 8.92, 32.92], [3.19, 10.51, 32.26], [3.13, 7.78, 31.61], [1.37, 10.19, 30.56], [3.41, 1.12, 29.74], [1.15, 5.66, 40.65], [3.07, 2.66, 39.72], [3.07, 5.21, 38.86], [1.15, 1.49, 38.18], [1.15, 4.05, 37.66], [3.07, 1.18, 36.49], [1.15, 2.6, 35.6], [3.05, 4.06, 34.75], [1.2, 1.1, 33.59], [1.09, 3.69, 32.99], [2.95, 5.21, 32.25], [3.03, 2.55, 31.7], [0.92, 4.98, 30.59], [2.72, 6.39, 29.58]], "largest_force_eV_per_A": 0.014}, "notes_on_the_results": {"warnings": ["The slab of Au₂O₃ carries a field, by which its levels are put 0.14 eV lower at the interface than in its middle. The values are less sure for that.", "Alone, the slab of Au₂O₃ has states deep in its gap, as a face that isn't fully reconstructed does. Its bare levels, the dipole and the work may therefore be far from a real surface's, and so may the line-up where the crystals hardly bond."]}, "run_times": ["structure search with the learned potential PET-MAD and D3 (98 atoms): 195 s on 16 vCPUs (Intel Xeon).", "r²SCAN+rVV10 potentials and edges of a bulk crystal in our DFT code (10 atoms): 10 s on 16 vCPUs (AMD EPYC).", "HSE06 band edges of a bulk crystal in our DFT code (10 atoms): 13 s on 16 vCPUs (AMD EPYC).", "r²SCAN+rVV10 relaxation of a slab in our DFT code, 7 runs (28 to 98 atoms): 48 to 470 s each on 16 vCPUs (AMD EPYC, Intel Xeon).", "r²SCAN+rVV10 single point of a slab in our DFT code, 7 runs (28 to 98 atoms): 20 to 719 s each on 16 vCPUs (AMD EPYC, Intel Xeon)."]}